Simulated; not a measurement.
{"material": "amorphous Ge₂₈As₂₄Te₄₈", "family": "chalcogenide glasses", "design": {"Ge": 28, "As": 24, "Sb": 0, "Si": 0, "Ga": 0, "chalcogens": {"Te": 100}}, "nominal_atomic_percent": {"Ge": 28, "As": 24, "Te": 48.0}, "method": "One small cell of this glass, which a learned potential quenched from the melt. r²SCAN-D3 in the DFT code relaxed the atoms without spin, in a cell whose volume the potential had set, and HSE06 was run on the result. A gap lies between a cell's highest filled and lowest empty levels at Γ. The gap without tail states leaves about four orbitals per hundred atoms out of each band. The formation energy is from the elements' crystals, with no correction. The quench is many orders of magnitude faster than any real melt's, and the glass has no hydrogen or pores, so a deposited film may be denser or lighter. This composition may crystallise or unmix when it is really melted. In tests r²SCAN-D3 lowered the potential's resting cells by 20 to 75 meV/atom, so the potential's structures are approximate.", "check_against_measurements": "None of these values has been checked against measurements.", "atoms_in_the_cell": {"As": 20, "Ge": 23, "Te": 39}, "shows_crystalline_order": false, "formation_energy_ev_per_atom": 0.07, "r2scan_gap_ev": 0.458, "r2scan_gap_without_tail_states_ev": 1.029, "hse06_gap_ev": 0.693, "hse06_gap_without_tail_states_ev": 1.341, "relaxation": {"converged": true, "steps": 18, "energy_change_ev": -2.389, "largest_force_left_ev_per_angstrom": 0.037}, "structure_from_the_learned_potential": {"cubic_cell_side_angstrom": 13.787, "positions_angstrom": {"As": [[5.517, 0.525, 1.42], [5.754, 11.14, 13.343], [5.752, 5.276, 9.33], [12.302, 5.344, 3.306], [7.757, 5.931, 10.669], [0.809, 2.82, 10.97], [12.63, 2.338, 12.432], [1.16, 1.128, 7.43], [9.279, 4.453, 7.02], [5.49, 8.541, 2.237], [11.178, 1.168, 10.794], [11.42, 1.847, 5.503], [2.034, 7.512, 3.702], [3.617, 1.789, 7.391], [0.516, 13.145, 3.541], [6.997, 8.335, 10.54], [4.502, 7.269, 4.103], [10.74, 8.062, 5.938], [9.655, 8.345, 8.165], [10.18, 2.208, 7.662]], "Ge": [[1.897, 9.552, 5.131], [4.275, 11.701, 11.41], [3.131, 3.629, 4.5], [5.215, 10.86, 3.078], [10.693, 8.128, 11.751], [0.059, 1.224, 5.149], [3.487, 5.161, 0.47], [9.53, 5.972, 8.961], [1.322, 0.388, 11.161], [7.457, 11.828, 3.601], [3.818, 8.766, 8.811], [3.117, 8.348, 11.155], [10.353, 11.364, 5.78], [13.522, 0.112, 13.232], [7.665, 4.534, 0.819], [8.5, 11.547, 8.972], [10.558, 13.553, 4.467], [13.214, 6.67, 9.061], [7.956, 8.245, 2.64], [4.386, 5.083, 2.903], [4.313, 1.787, 13.461], [7.977, 1.092, 6.99], [0.206, 7.479, 0.002]], "Te": [[8.568, 7.003, 4.88], [4.955, 11.134, 8.963], [13.519, 10.997, 4.826], [8.799, 6.874, 0.561], [5.65, 4.002, 12.877], [1.385, 6.445, 11.604], [8.217, 0.562, 3.654], [6.769, 4.093, 3.222], [3.972, 1.192, 4.835], [4.008, 11.022, 5.356], [13.495, 3.014, 8.585], [11.424, 5.258, 10.605], [5.279, 7.86, 12.507], [10.493, 3.458, 3.553], [2.033, 8.778, 1.441], [5.635, 7.284, 7.66], [10.919, 12.398, 8.157], [3.047, 4.328, 7.005], [0.595, 3.445, 3.806], [12.048, 13.444, 2.269], [1.952, 10.595, 11.848], [7.199, 13.322, 13.468], [6.79, 3.609, 7.347], [1.531, 8.686, 7.58], [7.338, 0.121, 9.434], [8.872, 2.305, 11.477], [9.338, 10.458, 2.399], [11.355, 12.73, 12.166], [8.655, 10.044, 11.741], [12.352, 9.439, 13.364], [11.879, 9.071, 9.402], [9.587, 2.812, 0.346], [12.752, 5.294, 0.7], [3.826, 12.252, 1.264], [4.002, 0.566, 11.122], [7.667, 11.149, 6.166], [2.114, 2.812, 0.513], [0.831, 12.821, 8.983], [12.219, 5.959, 6.551]]}}, "structure_relaxed_by_dft": {"cubic_cell_side_angstrom": 13.787, "positions_angstrom": {"As": [[5.703, 0.384, 1.284], [6.278, 11.098, 13.081], [5.819, 5.332, 9.344], [11.038, 6.412, 2.143], [7.79, 5.968, 10.692], [0.878, 2.652, 11.353], [12.723, 1.952, 12.782], [0.904, 1.337, 7.61], [9.44, 4.458, 7.038], [5.514, 8.471, 2.204], [11.268, 1.042, 10.99], [11.127, 1.935, 5.483], [2.105, 7.779, 3.693], [3.318, 2.019, 7.593], [0.361, 13.209, 3.847], [6.901, 8.321, 10.472], [4.498, 7.315, 4.15], [10.732, 7.935, 5.865], [9.786, 8.302, 8.112], [10.206, 2.138, 7.776]], "Ge": [[2.086, 9.858, 5.108], [4.433, 11.619, 11.411], [2.955, 3.755, 4.627], [5.358, 10.798, 3.028], [10.908, 8.173, 11.328], [13.519, 1.334, 5.357], [3.181, 4.935, 0.718], [9.579, 5.947, 9.008], [1.254, 0.158, 11.224], [7.633, 11.662, 3.502], [3.911, 8.795, 8.693], [3.155, 8.335, 11.02], [10.507, 11.349, 5.836], [13.552, 13.4, 13.409], [7.625, 4.279, 0.926], [8.421, 11.494, 8.8], [10.403, 13.574, 4.577], [13.356, 6.369, 8.778], [7.937, 8.182, 2.711], [4.337, 5.087, 3.016], [4.229, 1.684, 13.627], [7.863, 1.263, 7.145], [0.409, 7.493, 13.675]], "Te": [[8.503, 6.871, 4.916], [5.031, 11.18, 8.874], [13.443, 11.004, 5.08], [8.657, 6.773, 0.533], [5.419, 4.031, 13.053], [1.47, 6.432, 11.496], [8.099, 0.411, 3.504], [6.732, 4.052, 3.372], [3.887, 1.354, 5.106], [4.432, 11.072, 5.473], [13.362, 3.063, 9.098], [11.518, 5.479, 10.747], [5.272, 7.944, 12.53], [10.609, 4.098, 3.104], [2.147, 8.914, 1.318], [5.765, 7.294, 7.595], [10.854, 12.494, 8.201], [2.821, 4.544, 7.14], [0.41, 3.494, 3.985], [11.982, 13.552, 2.449], [2.016, 10.585, 11.741], [7.29, 13.521, 13.026], [6.689, 3.754, 7.351], [1.722, 8.495, 7.354], [7.237, 0.016, 9.416], [9.026, 2.438, 11.343], [9.318, 10.3, 2.087], [11.218, 12.601, 12.397], [8.438, 10.195, 11.659], [12.474, 9.324, 13.159], [12.182, 8.933, 8.986], [9.839, 2.995, 0.266], [13.002, 5.383, 0.809], [3.967, 12.197, 1.269], [3.99, 0.475, 11.225], [7.754, 10.839, 5.983], [2.152, 2.401, 1.181], [1.004, 12.839, 8.793], [12.069, 5.674, 6.368]]}}, "run_times": ["a learned potential's quench at 0.5 K/ps in LAMMPS, 4 melts to a run, 4 runs (400 atoms): 6,803 to 7,162 s each on 4 vCPUs (AMD EPYC).", "a learned potential's quench of 6 small cells in LAMMPS (82 atoms): 241 s on 4 vCPUs (AMD EPYC).", "r²SCAN-D3 relaxation, 6 runs (77 to 83 atoms): 127 to 534 s each on 16 vCPUs (AMD EPYC, Intel Xeon).", "r²SCAN-D3 single point, 6 runs (77 to 83 atoms): 11 to 16 s each on 16 vCPUs (AMD EPYC).", "HSE06 single point, 6 runs (77 to 83 atoms): 35 to 48 s each on 16 vCPUs (AMD EPYC, Intel Xeon)."]}